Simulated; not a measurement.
{"material": "Cmcm LaRh(010) on Fm-3m NaH(100)", "family": "metals on semiconductors and insulators", "design": {"substrate": "NaH", "film": "LaRh", "fit": 1}, "method": "One abrupt interface between two stoichiometric slabs in vacuum, at 0 K, with the film strained to the substrate. Indices are on the axes of each space group's standard setting. Each crystal was relaxed beforehand in r²SCAN+rVV10 in VASP. The learned potential PET-MAD ranked its faces and endings, and with D3 chose the arrangement, and but for magnetic metals and some other magnets set the film's thinning and inner displacements and each slab's far face, which DFT holds as they are. r²SCAN+rVV10 in our DFT code (PAW, 480 eV, dipole correction) relaxed up to 6 Å on each side of the interface, and the same atoms of each slab alone, for up to three pairs of endings. The values are those of the pair with the highest work of separation less the cost of its two cuts, which is the potential's less what the bare slabs gain in DFT. Band edges are those of the unstrained bulk crystals in HSE06, plus any spin–orbit shift from r²SCAN in VASP, lined up by the atoms' potentials in each slab's middle, and followed to the interface along any field there.", "check_against_measurements": {"summary": "The barriers were compared with published measurements on 249 pairs, whatever face was measured and with a pair's two barriers related by its measured gap, and were 0.45 eV off for electrons and 0.53 for holes (root mean square), with the largest misses on wide gaps. Their differences between two substrates under one metal beat predicting none, though for electrons only narrowly without the gaps of over 5 eV, but those between two metals on one substrate didn't: they were 0.44 eV off against 0.38, though 70% of those measured at 0.2 eV or more had the right sign. The works were compared with those of 62 pairs, mostly from liquid drops on ceramics or glass and then raised by 28% (the median by which the solid metals' calculated surface energies exceed their liquids' measured surface tensions), and were 0.76 J/m² too high on average, most of all on nitrides, SiC and diamond, and their differences were worse than predicting none (1.04 against 0.54 J/m²). The dipole is unchecked. Where two metals' barriers were calculated to differ by 0.65 eV or more, the measured difference was typically a third of that, so a ranking of metals is the calculation's, and may not hold in real contacts. The 25 electron barriers that were calculated at 0.6 eV or less, with 1.5 eV or more for holes, were 0.5 eV too low on average. About a fifth of the library was added after this comparison: most of its magnets, ordered alloys and semimetals, every crystal of over 24 atoms, and those with Pr, Nd or a noble gas. Eleven electron barriers with those metals, seven of them Cr's, were then 0.77 eV off, or 0.43 without Cr on BN, which was 2.2 eV too low. Three more were stopped unfinished.", "properties": {"electron barrier": {"bar": "missed, with an error in a change of substrate of 0.63 eV, against a bar of 0.40 and 1.31 for predicting no change", "least_change_taken_as_resolved": "0.65 eV"}, "hole barrier": {"bar": "missed, with an error in a change of substrate of 0.80 eV, against a bar of 0.40 and 1.71 for predicting no change", "least_change_taken_as_resolved": "0.8 eV"}}, "failed": {"a barrier's change between two metals on one substrate": "an error of 0.44 eV, against a bar of 0.40 and 0.38 for predicting no change", "work of separation": "an error in a change of 1.04 J/m², against a bar of 0.45 and 0.54 for predicting no change"}}, "known_limit": "Against measurements of liquid metals on crystals with a gap, this method's works of separation did worse than predicting no change. They are those of ideal, clean faces, and can be many times the measured ones, above all on diamond, SiC and nitrides. Our DFT code often warns that a k-mesh, which is shifted off Γ, lacks the crystal's symmetry. For 107 bulk crystals with that warning, the HSE06 gaps were within 0.1 eV of VASP's. Its effect on the slabs is untested.", "warnings": ["Nothing tests how far the two crystals would react in time, or whether this interface could be grown. Other faces, endings or oxygen contents can give very different values."], "substrate": {"formula": "NaH", "space_group": "Fm-3m", "lattice_lengths_A": [4.759, 4.759, 4.759], "face": "(100)", "cells_in_the_ending": 1, "outer_planes_before_relaxing": "NaH, NaH at 2.4 Å", "on_the_relaxed_bare_face": "each element's outermost atom lies at a depth of 0.0 Å for H and 0.0 Å for Na", "hse06_gap_eV": 4.9, "r2scan_rvv10_gap_without_spin_orbit_coupling_eV": 4.4, "spin_orbit_coupling_included": false, "bare_ionisation_energy_eV": 5.01, "bare_electron_affinity_eV": 0.12}, "film": {"formula": "LaRh", "space_group": "Cmcm", "lattice_lengths_A": [3.966, 11.513, 4.098], "face": "(010)", "cells_in_the_ending": 1, "outer_planes_before_relaxing": "La, Rh at 0.6 Å, Rh at 2.6 Å", "on_the_relaxed_bare_face": "each element's outermost atom lies at a depth of 0.0 Å for La and 0.7 Å for Rh", "note": "The lattice lengths are the unstrained crystal's, and the bare levels the strained film's.", "bare_work_function_eV": 2.76}, "fit": "9 cells of LaRh(010) on 13 of NaH(100), with [001] along [015], in 147.2 Å² and 280 atoms; the film is strained by +2.0% and −1.3% in the plane and −0.2% along its normal", "values": {"electron_barrier_eV": 1.65, "hole_barrier_eV": 3.25, "work_of_separation_J_per_m2": 0.38, "shortest_distance_across_A": 2.76, "interface_dipole_eV": 1.0}, "standard_errors": {}, "definitions": {"electron_barrier_eV": "The substrate's conduction edge less the Fermi level.", "hole_barrier_eV": "The Fermi level less the substrate's valence edge.", "work_of_separation_J_per_m2": "The energy to part the interface into two relaxed slabs, with the film still strained.", "shortest_distance_across_A": "The shortest distance between an atom of the substrate and one of the film.", "interface_dipole_eV": "How far joining raises the film's levels against the substrate's, from where a common vacuum level puts them."}, "search": ["the learned potential PET-MAD, with D3's dispersion, relaxed 32 placings, and has a work of separation of 0.64 J/m² for this one", "NaH ends, before relaxing and in one cell of its face, in NaH, NaH at 2.4 Å", "LaRh ends, before relaxing and in one cell of its face, in La, Rh at 0.6 Å, Rh at 2.6 Å"], "other_endings": [], "bonding": "shortest distance across 2.76 Å (La–H, the film's atom first); contacts within 1.17 times their covalent radii and 0.7 Å of both atoms' shortest: La–H 2.0 per nm² at 2.76–2.78 Å, Rh–Na 3.4 per nm² at 3.27–3.55 Å, La–Na 8.2 per nm² at 3.28–3.47 Å", "structure": {"cell_A": [[-10.095, -6.73, 0.0], [6.73, -10.095, 0.0], [0.0, 0.0, 43.2]], "symbols": "Na H Na H Na H Na H Na H Na H Na H Na H Na H Na H Na H Na H Na H Na H Na H Na H Na H Na H Na H Na H Na H Na H Na H Na H Na H Na H Na H Na H Na H Na H Na H Na H Na H Na H Na H Na H Na H Na H Na H Na H Na H Na H Na H Na H Na H Na H Na H Na H Na H Na H Na H Na H Na H Na H Na H Na H Na H Na H Na H Na H Na H Na H Na H Na H Na H Na H Na H Na H Na H Na H Na H Na H Na H Na H Na H Na H Na H Na H Na H Na H Na H Na H Na H Na H Na H Na H Na H Na H Na H Na H Na H Na H Na H Na H Na H Na H Na H Na H Na H Na H Na H Na H Na H Na H La Rh Rh La La Rh Rh La La Rh Rh La La Rh Rh La La Rh Rh La La Rh Rh La La Rh Rh La La Rh Rh La La Rh Rh La La Rh Rh La La Rh Rh La La Rh Rh La La Rh Rh La La Rh Rh La La Rh Rh La La Rh Rh La La Rh Rh La La Rh Rh La", "substrate_atoms": 208, "positions_from_the_learned_potential_A": [[-5.05, -8.41, 7.55], [-6.73, -10.09, 7.52], [-3.36, -6.72, 9.91], [-5.04, -8.41, 9.92], [-5.05, -8.41, 12.29], [-6.73, -6.73, 12.29], [-6.73, -10.1, 14.67], [-5.05, -8.41, 14.67], [-5.05, -8.41, 17.05], [-3.37, -10.1, 17.05], [-6.73, -10.1, 19.43], [-5.05, -8.41, 19.43], [-4.98, -8.44, 21.81], [-6.73, -10.01, 21.88], [-6.58, -10.04, 24.21], [-4.63, -8.77, 24.51], [-5.05, -5.05, 7.55], [-6.73, -6.73, 7.52], [-3.36, -3.36, 9.91], [-5.04, -5.04, 9.92], [-5.05, -5.05, 12.29], [0.0, -13.46, 12.29], [-6.73, -6.73, 14.67], [-5.05, -5.05, 14.67], [-5.05, -5.05, 17.05], [-3.37, -6.73, 17.05], [-6.73, -6.73, 19.43], [-5.05, -5.05, 19.43], [-5.07, -5.11, 21.82], [-6.74, -6.82, 21.84], [-7.1, -6.83, 24.05], [-5.4, -5.45, 24.52], [-1.68, -11.78, 7.55], [-3.37, -13.46, 7.52], [0.01, -10.09, 9.91], [-1.68, -11.77, 9.92], [-1.68, -11.78, 12.29], [-3.37, -10.1, 12.29], [-3.37, -13.46, 14.67], [-1.68, -11.78, 14.67], [-1.68, -11.78, 17.05], [-0.0, -13.46, 17.05], [-3.37, -13.46, 19.43], [-1.68, -11.78, 19.43], [-1.64, -11.84, 21.75], [-3.38, -13.47, 21.77], [-3.42, -13.58, 24.07], [-1.7, -12.08, 24.36], [-1.68, -8.41, 7.55], [-3.37, -10.09, 7.52], [0.01, -6.72, 9.91], [-1.68, -8.41, 9.92], [-1.68, -8.41, 12.29], [-3.37, -6.73, 12.29], [-3.37, -10.1, 14.67], [-1.68, -8.41, 14.67], [-1.68, -8.41, 17.05], [-0.0, -10.1, 17.05], [-3.37, -10.1, 19.43], [-1.68, -8.41, 19.43], [-1.66, -8.36, 21.83], [-3.27, -10.11, 21.86], [-3.3, -10.5, 24.09], [-1.33, -7.98, 24.53], [-1.68, -5.05, 7.55], [-3.37, -6.73, 7.52], [0.01, -3.36, 9.91], [-1.68, -5.04, 9.92], [-1.68, -5.05, 12.29], [-3.37, -3.37, 12.29], [-3.37, -6.73, 14.67], [-1.68, -5.05, 14.67], [-1.68, -5.05, 17.05], [-0.0, -6.73, 17.05], [-3.37, -6.73, 19.43], [-1.68, -5.05, 19.43], [-1.74, -5.03, 21.82], [-3.37, -6.73, 21.96], [-3.36, -6.72, 24.49], [-2.11, -4.69, 24.52], [-1.68, -1.68, 7.55], [-3.37, -3.36, 7.52], [-3.36, -16.82, 9.91], [-1.68, -1.68, 9.92], [-1.68, -1.68, 12.29], [3.37, -10.1, 12.29], [-3.37, -3.37, 14.67], [-1.68, -1.68, 14.67], [-1.68, -1.68, 17.05], [-0.0, -3.37, 17.05], [-3.37, -3.37, 19.43], [-1.68, -1.68, 19.43], [-1.67, -1.68, 21.71], [-3.46, -3.35, 21.85], [-3.47, -2.99, 24.06], [-1.66, -1.64, 23.92], [1.68, -11.78, 7.55], [-0.0, -13.46, 7.52], [3.38, -10.09, 9.91], [1.69, -11.77, 9.92], [1.68, -11.78, 12.29], [0.0, -10.1, 12.29], [0.0, -13.46, 14.67], [1.68, -11.78, 14.67], [1.68, -11.78, 17.05], [-3.37, -3.37, 17.05], [0.0, -13.46, 19.43], [1.68, -11.78, 19.43], [1.65, -11.72, 21.75], [0.07, -13.46, 21.88], [0.05, -13.61, 24.23], [1.69, -11.47, 24.36], [1.68, -8.41, 7.55], [-0.0, -10.09, 7.52], [3.38, -6.72, 9.91], [1.69, -8.41, 9.92], [1.68, -8.41, 12.29], [0.0, -6.73, 12.29], [0.0, -10.1, 14.67], [1.68, -8.41, 14.67], [1.68, -8.41, 17.05], [3.37, -10.1, 17.05], [0.0, -10.1, 19.43], [1.68, -8.41, 19.43], [1.69, -8.43, 21.71], [-0.07, -10.09, 21.88], [-0.06, -9.94, 24.23], [1.74, -8.44, 23.92], [1.68, -5.05, 7.55], [-0.0, -6.73, 7.52], [-6.72, -10.09, 9.91], [1.69, -5.04, 9.92], [1.68, -5.05, 12.29], [0.0, -3.37, 12.29], [0.0, -6.73, 14.67], [1.68, -5.05, 14.67], [1.68, -5.05, 17.05], [3.37, -6.73, 17.05], [0.0, -6.73, 19.43], [1.68, -5.05, 19.43], [1.74, -5.01, 21.75], [0.01, -6.64, 21.85], [0.4, -6.65, 24.07], [1.98, -5.05, 24.34], [-8.41, -8.41, 7.55], [-0.0, -3.36, 7.52], [-6.72, -6.72, 9.91], [-8.41, -8.41, 9.92], [-8.41, -8.41, 12.29], [0.0, -0.0, 12.29], [0.0, -3.37, 14.67], [-8.41, -8.41, 14.67], [-8.41, -8.41, 17.05], [-6.73, -10.1, 17.05], [0.0, -3.37, 19.43], [-8.41, -8.41, 19.43], [-8.48, -8.45, 21.75], [-0.0, -3.44, 21.88], [-0.15, -3.43, 24.23], [-8.72, -8.39, 24.35], [-1.68, -15.14, 7.55], [-3.37, -16.82, 7.52], [0.01, -13.45, 9.91], [-1.68, -15.14, 9.92], [-1.68, -15.14, 12.29], [-3.37, -13.46, 12.29], [0.0, 0.0, 14.67], [-1.68, -15.14, 14.67], [-1.68, -15.14, 17.05], [-6.73, -6.73, 17.05], [0.0, 0.0, 19.43], [-1.68, -15.14, 19.43], [-1.69, -15.14, 21.72], [-3.37, -16.81, 21.77], [6.62, -10.04, 24.06], [-1.72, -15.13, 23.93], [5.05, -8.41, 7.55], [3.36, -10.09, 7.52], [-3.36, -13.45, 9.91], [5.05, -8.41, 9.92], [5.05, -8.41, 12.29], [3.37, -6.73, 12.29], [3.37, -10.1, 14.67], [5.05, -8.41, 14.67], [5.05, -8.41, 17.05], [-0.0, -0.0, 17.05], [3.37, -10.1, 19.43], [5.05, -8.41, 19.43], [5.04, -8.42, 21.67], [3.38, -10.09, 21.77], [3.43, -10.0, 24.07], [5.04, -8.41, 24.36], [-5.05, -11.78, 7.55], [3.36, -6.73, 7.52], [-3.36, -10.09, 9.91], [-5.04, -11.77, 9.92], [-5.05, -11.78, 12.29], [-6.73, -10.1, 12.29], [3.37, -6.73, 14.67], [-5.05, -11.78, 14.67], [-5.05, -11.78, 17.05], [-3.37, -13.46, 17.05], [3.37, -6.73, 19.43], [-5.05, -11.78, 19.43], [-5.05, -11.79, 21.71], [3.36, -6.75, 21.76], [3.46, -6.79, 24.06], [-5.09, -11.84, 23.91], [-3.38, -6.7, 35.68], [-6.17, -6.15, 35.09], [-2.26, -8.37, 33.09], [-5.07, -7.81, 32.56], [-2.28, -8.4, 30.15], [-5.14, -7.81, 29.61], [-3.38, -6.7, 27.75], [-6.1, -5.95, 27.05], [-6.74, -8.95, 35.68], [0.56, -1.66, 35.09], [-5.62, -10.61, 33.09], [1.66, -3.32, 32.56], [-5.66, -10.63, 30.11], [1.67, -3.32, 29.56], [-6.82, -8.84, 27.59], [0.68, -1.61, 27.0], [-0.01, -4.46, 35.68], [-2.81, -3.9, 35.09], [1.11, -6.13, 33.09], [-1.7, -5.57, 32.56], [1.12, -6.17, 30.1], [-1.64, -5.58, 29.61], [0.07, -4.54, 27.59], [-2.63, -4.03, 27.06], [1.11, -13.43, 35.68], [-1.69, -12.88, 35.09], [-4.5, -5.0, 33.09], [-0.58, -14.54, 32.56], [-4.5, -4.99, 30.15], [-0.59, -14.5, 29.54], [1.17, -13.4, 27.6], [-1.77, -12.73, 27.01], [-2.26, -15.68, 35.68], [5.04, -8.39, 35.09], [-7.87, -7.25, 33.09], [6.15, -10.05, 32.56], [-7.9, -7.2, 30.1], [6.16, -10.05, 29.53], [-2.3, -15.56, 27.54], [5.03, -8.38, 27.02], [4.47, -11.19, 35.68], [1.68, -10.63, 35.09], [-1.14, -2.76, 33.09], [2.78, -12.3, 32.56], [-1.1, -2.75, 30.1], [2.86, -12.31, 29.56], [4.55, -11.24, 27.53], [1.75, -10.78, 27.01], [-1.13, -10.07, 35.68], [-3.93, -9.51, 35.09], [-0.02, -11.73, 33.09], [-2.82, -11.18, 32.56], [-0.01, -11.74, 30.1], [-2.89, -11.16, 29.56], [-1.18, -10.11, 27.6], [-4.13, -9.37, 27.06], [-4.5, -12.31, 35.68], [2.8, -5.02, 35.09], [-3.38, -13.98, 33.09], [3.91, -6.69, 32.56], [-3.4, -13.96, 30.08], [3.89, -6.69, 29.53], [-4.56, -12.25, 27.53], [2.66, -5.07, 27.0], [2.23, -7.82, 35.68], [-0.57, -7.27, 35.09], [3.35, -9.49, 33.09], [0.54, -8.93, 32.56], [3.36, -9.51, 30.08], [0.55, -8.99, 29.54], [2.25, -7.9, 27.54], [-0.66, -7.45, 27.05]], "relaxed_positions_A": [[-5.05, -8.41, 7.55], [-6.73, -10.09, 7.52], [-3.36, -6.72, 9.91], [-5.04, -8.41, 9.92], [-5.05, -8.41, 12.29], [-6.73, -6.73, 12.29], [-6.73, -10.1, 14.67], [-5.05, -8.41, 14.67], [-5.05, -8.41, 17.05], [-3.37, -10.1, 17.05], [-6.73, -10.1, 19.43], [-5.05, -8.41, 19.43], [-4.98, -8.43, 21.88], [-6.73, -10.03, 21.84], [-6.64, -9.99, 24.32], [-4.68, -8.71, 24.44], [-5.05, -5.05, 7.55], [-6.73, -6.73, 7.52], [-3.36, -3.36, 9.91], [-5.04, -5.04, 9.92], [-5.05, -5.05, 12.29], [0.0, -13.46, 12.29], [-6.73, -6.73, 14.67], [-5.05, -5.05, 14.67], [-5.05, -5.05, 17.05], [-3.37, -6.73, 17.05], [-6.73, -6.73, 19.43], [-5.05, -5.05, 19.43], [-5.07, -5.11, 21.89], [-6.74, -6.81, 21.81], [-7.05, -6.81, 24.09], [-5.36, -5.4, 24.44], [-1.68, -11.78, 7.55], [-3.37, -13.46, 7.52], [0.01, -10.09, 9.91], [-1.68, -11.77, 9.92], [-1.68, -11.78, 12.29], [-3.37, -10.1, 12.29], [-3.37, -13.46, 14.67], [-1.68, -11.78, 14.67], [-1.68, -11.78, 17.05], [0.0, -13.46, 17.05], [-3.37, -13.46, 19.43], [-1.68, -11.78, 19.43], [-1.64, -11.84, 21.81], [-3.38, -13.46, 21.75], [-3.44, -13.52, 24.14], [-1.69, -12.02, 24.36], [-1.68, -8.41, 7.55], [-3.37, -10.09, 7.52], [0.01, -6.72, 9.91], [-1.68, -8.41, 9.92], [-1.68, -8.41, 12.29], [-3.37, -6.73, 12.29], [-3.37, -10.1, 14.67], [-1.68, -8.41, 14.67], [-1.68, -8.41, 17.05], [0.0, -10.1, 17.05], [-3.37, -10.1, 19.43], [-1.68, -8.41, 19.43], [-1.66, -8.35, 21.89], [-3.28, -10.11, 21.82], [-3.3, -10.43, 24.11], [-1.37, -8.03, 24.45], [-1.68, -5.05, 7.55], [-3.37, -6.73, 7.52], [0.01, -3.36, 9.91], [-1.68, -5.04, 9.92], [-1.68, -5.05, 12.29], [-3.37, -3.37, 12.29], [-3.37, -6.73, 14.67], [-1.68, -5.05, 14.67], [-1.68, -5.05, 17.05], [0.0, -6.73, 17.05], [-3.37, -6.73, 19.43], [-1.68, -5.05, 19.43], [-1.75, -5.03, 21.89], [-3.36, -6.73, 21.88], [-3.37, -6.72, 24.54], [-2.05, -4.74, 24.45], [-1.68, -1.68, 7.55], [-3.37, -3.36, 7.52], [-3.36, -16.82, 9.91], [-1.68, -1.68, 9.92], [-1.68, -1.68, 12.29], [3.37, -10.1, 12.29], [-3.37, -3.37, 14.67], [-1.68, -1.68, 14.67], [-1.68, -1.68, 17.05], [0.0, -3.37, 17.05], [-3.37, -3.37, 19.43], [-1.68, -1.68, 19.43], [-1.66, -1.69, 21.76], [-3.45, -3.35, 21.82], [-3.46, -3.05, 24.1], [-1.65, -1.65, 23.98], [1.68, -11.78, 7.55], [-0.0, -13.46, 7.52], [3.38, -10.09, 9.91], [1.69, -11.77, 9.92], [1.68, -11.78, 12.29], [0.0, -10.1, 12.29], [0.0, -13.46, 14.67], [1.68, -11.78, 14.67], [1.68, -11.78, 17.05], [-3.37, -3.37, 17.05], [0.0, -13.46, 19.43], [1.68, -11.78, 19.43], [1.64, -11.71, 21.81], [0.06, -13.46, 21.84], [0.08, -13.56, 24.33], [1.68, -11.53, 24.35], [1.68, -8.41, 7.55], [-0.0, -10.09, 7.52], [3.38, -6.72, 9.91], [1.69, -8.41, 9.92], [1.68, -8.41, 12.29], [0.0, -6.73, 12.29], [0.0, -10.1, 14.67], [1.68, -8.41, 14.67], [1.68, -8.41, 17.05], [3.37, -10.1, 17.05], [0.0, -10.1, 19.43], [1.68, -8.41, 19.43], [1.69, -8.44, 21.75], [-0.06, -10.09, 21.85], [-0.1, -9.99, 24.34], [1.75, -8.46, 23.96], [1.68, -5.05, 7.55], [-0.0, -6.73, 7.52], [-6.72, -10.09, 9.91], [1.69, -5.04, 9.92], [1.68, -5.05, 12.29], [0.0, -3.37, 12.29], [0.0, -6.73, 14.67], [1.68, -5.05, 14.67], [1.68, -5.05, 17.05], [3.37, -6.73, 17.05], [0.0, -6.73, 19.43], [1.68, -5.05, 19.43], [1.75, -5.01, 21.81], [0.02, -6.65, 21.81], [0.35, -6.67, 24.07], [1.91, -5.05, 24.35], [-8.41, -8.41, 7.55], [-0.0, -3.36, 7.52], [-6.72, -6.72, 9.91], [-8.41, -8.41, 9.92], [-8.41, -8.41, 12.29], [0.0, 0.0, 12.29], [0.0, -3.37, 14.67], [-8.41, -8.41, 14.67], [-8.41, -8.41, 17.05], [-6.73, -10.1, 17.05], [0.0, -3.37, 19.43], [-8.41, -8.41, 19.43], [-8.48, -8.45, 21.81], [-0.0, -3.43, 21.84], [-0.1, -3.47, 24.34], [-8.66, -8.4, 24.35], [-1.68, -15.14, 7.55], [-3.37, -16.82, 7.52], [0.01, -13.45, 9.91], [-1.68, -15.14, 9.92], [-1.68, -15.14, 12.29], [-3.37, -13.46, 12.29], [0.0, 0.0, 14.67], [-1.68, -15.14, 14.67], [-1.68, -15.14, 17.05], [-6.73, -6.73, 17.05], [0.0, 0.0, 19.43], [-1.68, -15.14, 19.43], [-1.68, -15.12, 21.75], [-3.37, -16.81, 21.75], [6.67, -10.01, 24.15], [-1.74, -15.11, 23.95], [5.05, -8.41, 7.55], [3.36, -10.09, 7.52], [-3.36, -13.45, 9.91], [5.05, -8.41, 9.92], [5.05, -8.41, 12.29], [3.37, -6.73, 12.29], [3.37, -10.1, 14.67], [5.05, -8.41, 14.67], [5.05, -8.41, 17.05], [0.0, 0.0, 17.05], [3.37, -10.1, 19.43], [5.05, -8.41, 19.43], [5.05, -8.41, 21.75], [3.38, -10.1, 21.75], [3.46, -10.04, 24.15], [5.05, -8.41, 24.35], [-5.05, -11.78, 7.55], [3.36, -6.73, 7.52], [-3.36, -10.09, 9.91], [-5.04, -11.77, 9.92], [-5.05, -11.78, 12.29], [-6.73, -10.1, 12.29], [3.37, -6.73, 14.67], [-5.05, -11.78, 14.67], [-5.05, -11.78, 17.05], [-3.37, -13.46, 17.05], [3.37, -6.73, 19.43], [-5.05, -11.78, 19.43], [-5.07, -11.78, 21.76], [3.37, -6.74, 21.75], [3.42, -6.8, 24.15], [-5.09, -11.82, 23.96], [-3.37, -6.71, 35.94], [-6.17, -6.15, 35.36], [-2.26, -8.38, 33.36], [-5.06, -7.82, 32.83], [-2.25, -8.41, 30.32], [-5.12, -7.77, 29.74], [-3.35, -6.73, 27.81], [-6.09, -5.93, 27.1], [-6.74, -8.95, 35.94], [0.56, -1.67, 35.36], [-5.62, -10.62, 33.36], [1.67, -3.33, 32.83], [-5.62, -10.65, 30.29], [1.67, -3.33, 29.69], [-6.69, -9.05, 27.73], [0.68, -1.57, 27.08], [-0.01, -4.47, 35.94], [-2.8, -3.91, 35.36], [1.11, -6.13, 33.36], [-1.7, -5.57, 32.83], [1.09, -6.13, 30.3], [-1.65, -5.62, 29.74], [-0.09, -4.32, 27.73], [-2.59, -4.07, 27.09], [1.11, -13.44, 35.94], [-1.68, -12.88, 35.36], [-4.5, -5.01, 33.36], [-0.58, -14.55, 32.83], [-4.5, -5.0, 30.33], [-0.66, -14.52, 29.67], [1.11, -13.5, 27.73], [-1.78, -12.7, 27.08], [-2.25, -15.68, 35.94], [5.05, -8.4, 35.36], [-7.86, -7.25, 33.36], [6.15, -10.06, 32.83], [-7.86, -7.26, 30.3], [6.13, -10.08, 29.69], [-2.23, -15.85, 27.69], [5.04, -8.38, 27.11], [4.48, -11.2, 35.94], [1.68, -10.64, 35.36], [-1.13, -2.77, 33.36], [2.79, -12.3, 32.83], [-1.15, -2.73, 30.29], [2.82, -12.37, 29.67], [4.33, -11.0, 27.69], [1.77, -10.78, 27.08], [-1.13, -10.07, 35.94], [-3.93, -9.52, 35.36], [-0.01, -11.74, 33.36], [-2.82, -11.18, 32.83], [-0.01, -11.75, 30.28], [-2.86, -11.11, 29.67], [-1.09, -10.07, 27.73], [-4.15, -9.34, 27.09], [-4.5, -12.32, 35.94], [2.8, -5.03, 35.36], [-3.38, -13.99, 33.36], [3.91, -6.7, 32.83], [-3.36, -14.0, 30.29], [3.94, -6.67, 29.69], [-4.37, -12.46, 27.69], [2.66, -5.1, 27.08], [2.23, -7.83, 35.94], [-0.56, -7.28, 35.36], [3.35, -9.5, 33.36], [0.55, -8.94, 32.83], [3.33, -9.48, 30.29], [0.62, -8.97, 29.66], [2.17, -7.61, 27.69], [-0.67, -7.46, 27.1]], "largest_force_eV_per_A": 0.055}, "run_times": ["structure search with the learned potential PET-MAD and D3 (280 atoms): 367 s on 16 vCPUs (AMD EPYC).", "r²SCAN+rVV10 potentials and edges of a bulk crystal in our DFT code (2 atoms): 5 s on 16 vCPUs (AMD EPYC).", "HSE06 band edges of a bulk crystal in our DFT code (2 atoms): 4 s on 16 vCPUs (AMD EPYC).", "r²SCAN+rVV10 relaxation of a slab in our DFT code, 3 runs (72 to 280 atoms): 68 to 1,611 s each on 16 vCPUs (AMD EPYC).", "r²SCAN+rVV10 single point of a slab in our DFT code (280 atoms): 803 s on 60 vCPUs (Intel Xeon).", "r²SCAN+rVV10 single point of a slab in our DFT code, 2 runs (72 to 208 atoms): 244 to 261 s each on 16 vCPUs (AMD EPYC)."]}